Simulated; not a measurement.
{"formula": "FrNa2TaSe4", "space_group": "I-42m", "property": "orbital make-up of the electronic states", "method": {"name": "r²SCAN+rVV10, with Löwdin's projections of the states", "program": "our DFT code", "known_error": "In our tests on 61 crystals, our DFT code and VASP agreed within 0.05 eV on a centre and 1 point on a share nine times in ten, but another choice of orbitals often changes a share by 10 to 60% of itself, and typically moves a centre by 0.1 eV, or by 0.3 for an early metal's d and 0.7 for a metal's p."}, "notes": ["Our DFT code projects the states on free atoms' orbitals, made orthogonal by Löwdin's method, and our own script averages over energy, so counts and shares are approximate.", "A shell's centre is the mean energy of the middle 80% of its filled states, over all its element's atoms, and its marks are the means around their 10% and 90% points. Its count includes its share of the bonds, so a formally empty shell has one too.", "Energies are from the valence-band top, and states are counted down to −17 eV. A shell may have gaps between its marks, so its centre is a mean and needn't be a level. Weight in a distant band can pull a mark far out, and the centre too.", "The shares of the highest filled and the lowest empty state are means over any states that are degenerate with them. Those within 0.3 eV can differ, since a flatter band nearby can outweigh that state.", "The rest of the states lies in shells that aren't named, such as most elements' outer s, or in no orbital, as between the atoms. Most metals' empty p shells aren't projected on, so their neighbours' counts and shares take in part of that weight.", "These states are calculated without spin–orbit coupling, which would split Se 4p and Ta 5d.", "The remaining notes are on the crystal's structure and ground state.", "Nearly all the compounds of Fr from which the hull is built are copies of like elements' compounds, so a missing competing phase is likelier than usual.", "The gap in r²SCAN+rVV10 is typically 20 to 30% too narrow, by our tests."], "structure": {"cell": {"a": 7.566, "c": 9.255}, "sites": [["Fr", "2a", 0, 0, 0], ["Na", "4d", 0, 0.5, 0.25], ["Ta", "2b", 0, 0, 0.5], ["Se", "8i", 0.1834, 0.1834, 0.3506]], "relaxed_in": "r²SCAN+rVV10", "starting_structure": "a guess, made by putting other elements into another crystal's structure, with its cell estimated from like compounds, by learned potentials and a fit to DFT's volumes"}, "values": {"filled_shells": {"Ta 5d": {"electrons_per_atom": 3.6, "centre_eV": null, "lower_mark_eV": null, "upper_mark_eV": -1.4}, "Se 4p": {"electrons_per_atom": 4.8, "centre_eV": -1.33, "lower_mark_eV": -2.5, "upper_mark_eV": -0.2}}, "shares_within_0.3_eV_of_the_valence_band_top_percent": {"Se 4p": 96, "Ta 5d": 1, "the rest": 3}, "shares_within_0.3_eV_of_the_conduction_band_bottom_percent": {"Ta 5d": 65, "Se 4p": 14, "the rest": 21}, "shares_of_the_highest_filled_state_percent": {"Se 4p": 99, "the rest": 1}, "shares_of_the_lowest_empty_state_percent": {"Ta 5d": 69, "Se 4p": 7, "the rest": 24}}, "ground_state": {"method": "r²SCAN+rVV10", "program": "our DFT code", "energy_above_hull_meV_per_atom": 30, "magnetic_order": "none"}, "notes_on_the_results": {"notes": ["Part of Ta 5d lies far down, among the s bands, which pull its lower mark down to −6.9 eV, and can pull its centre too, which comes out at −1.98 eV, so neither is given as a value."]}, "run_times": {"this_property": ["Our DFT code, r²SCAN+rVV10 single point with density of states (8 atoms, 5×5×5 k-mesh, 11×11×11 k-mesh for the density of states): 47 s on 16 vCPUs (Intel Xeon)."]}}